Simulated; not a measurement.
{"material": "R-3m MgAl₂Se₄(0001) on P6₃/mmc MoTe₂(0001)", "family": "junctions of semiconductors and insulators", "design": {"substrate": "MoTe2", "film": "MgAl2Se4", "fit": 1}, "method": "One abrupt interface between two stoichiometric slabs in vacuum, at 0 K, with the film strained to the substrate. Indices are on the axes of each space group's standard setting. Each crystal was relaxed beforehand in r²SCAN+rVV10 in VASP. The learned potential PET-MAD ranked its faces and endings, and with D3 chose the arrangement, and but for magnetic metals and some other magnets set the film's thinning and inner displacements and each slab's far face, which DFT holds as they are. r²SCAN+rVV10 in our DFT code (PAW, 480 eV, dipole correction) relaxed up to 6 Å on each side of the interface, and the same atoms of each slab alone, for up to three pairs of endings. The values are those of the pair with the highest work of separation less the cost of its two cuts, which is the potential's less what the bare slabs gain in DFT. Band edges are those of the unstrained bulk crystals in HSE06, plus any spin–orbit shift from r²SCAN in VASP, lined up by the atoms' potentials in each slab's middle, and followed to the interface along any field there.", "check_against_measurements": {"summary": "The valence offsets were compared with published measurements on 103 pairs, whatever face was measured, and the conduction offsets on 40, many of them derived from measured gaps. They were 0.91 and 0.93 eV off (root mean square). Half of the valence offsets were within 0.38 eV, but 19 missed by over 1 eV, and the worst by 3.9 eV. Sorted afterwards, those with a face that is said to be made neutral by a partly filled plane, or with a warning of a field, did no better than predicting no change, and those with a gap of over 6 eV were about 1.2 eV off. The work and the dipole are unchecked. About a fifth of the library was added after this comparison: most of its magnets, ordered alloys and semimetals, every crystal of over 24 atoms, and those with Pr, Nd or a noble gas.", "properties": {"valence offset": {"bar": "missed, with a mean error in a change of 0.92 eV, against a bar of 0.35 and 1.76 for predicting no change", "least_change_taken_as_resolved": "0.95 eV"}, "conduction offset": {"bar": "missed, with a mean error in a change of 0.70 eV, against a bar of 0.35 and 1.42 for predicting no change", "least_change_taken_as_resolved": "0.95 eV"}}}, "known_limit": "Our DFT code often warns that a k-mesh, which is shifted off Γ, lacks the crystal's symmetry. For 107 bulk crystals with that warning, the HSE06 gaps were within 0.1 eV of VASP's. Its effect on the slabs is untested.", "warnings": ["Nothing tests how far the two crystals would react in time, or whether this interface could be grown. Other faces, endings or oxygen contents can give very different values."], "substrate": {"formula": "MoTe2", "space_group": "P6_3/mmc", "lattice_lengths_A": [3.546, 3.546, 14.239], "face": "(0001)", "cells_in_the_ending": 1, "outer_planes_before_relaxing": "Te, Mo at 1.8 Å", "on_the_relaxed_bare_face": "each element's outermost atom lies at a depth of 0.0 Å for Te and 1.8 Å for Mo", "hse06_gap_eV": 1.21, "r2scan_rvv10_gap_without_spin_orbit_coupling_eV": 0.9, "spin_orbit_coupling_included": true, "bare_ionisation_energy_eV": 5.14, "bare_electron_affinity_eV": 3.93}, "film": {"formula": "MgAl2Se4", "space_group": "R-3m", "lattice_lengths_A": [3.874, 3.874, 38.571], "face": "(0001)", "cells_in_the_ending": 1, "outer_planes_before_relaxing": "Se, Al at 1.1 Å", "on_the_relaxed_bare_face": "each element's outermost atom lies at a depth of 0.0 Å for Se, 1.0 Å for Al and 4.7 Å for Mg", "note": "The lattice lengths are the unstrained crystal's, and the bare levels the strained film's.", "hse06_gap_eV": 1.96, "r2scan_rvv10_gap_without_spin_orbit_coupling_eV": 1.75, "spin_orbit_coupling_included": true, "bare_ionisation_energy_eV": 5.53, "bare_electron_affinity_eV": 3.57}, "fit": "7 cells of MgAl₂Se₄(0001) on 9 of MoTe₂(0001), with [1-540] along [11-20], in 98.0 Å² and 206 atoms; the film is strained by +3.8% and +3.8% in the plane and −2.0% along its normal", "values": {"valence_offset_eV": -0.45, "conduction_offset_eV": 0.3, "work_of_separation_J_per_m2": 0.23, "shortest_distance_across_A": 3.76, "interface_dipole_eV": -0.05, "alignment": "straddling (type I), with the lower conduction edge in MoTe₂ and the higher valence edge in MoTe₂"}, "standard_errors": {}, "definitions": {"valence_offset_eV": "The film's valence edge less the substrate's.", "conduction_offset_eV": "The film's conduction edge less the substrate's.", "work_of_separation_J_per_m2": "The energy to part the interface into two relaxed slabs, with the film still strained.", "shortest_distance_across_A": "The shortest distance between an atom of the substrate and one of the film.", "interface_dipole_eV": "How far joining raises the film's levels against the substrate's, from where a common vacuum level puts them."}, "search": ["the learned potential PET-MAD, with D3's dispersion, relaxed 32 placings, and has a work of separation of 0.27 J/m² for this one", "MoTe₂ ends, before relaxing and in one cell of its face, in Te, Mo at 1.8 Å", "MgAl₂Se₄ ends, before relaxing and in one cell of its face, in Se, Al at 1.1 Å"], "other_endings": [], "bonding": "shortest distance across 3.76 Å (Se–Te, the film's atom first); contacts within 1.17 times their covalent radii and 0.7 Å of both atoms' shortest: none", "structure": {"cell_A": [[10.637, 0.0, 0.0], [-5.319, 9.212, 0.0], [0.0, 0.0, 64.0]], "symbols": "Te Mo Te Te Mo Te Te Mo Te Te Mo Te Te Mo Te Te Mo Te Te Mo Te Te Mo Te Te Mo Te Te Mo Te Te Mo Te Te Mo Te Te Mo Te Te Mo Te Te Mo Te Te Mo Te Te Mo Te Te Mo Te Te Mo Te Te Mo Te Te Mo Te Te Mo Te Te Mo Te Te Mo Te Te Mo Te Te Mo Te Te Mo Te Te Mo Te Te Mo Te Te Mo Te Te Mo Te Te Mo Te Te Mo Te Te Mo Te Te Mo Te Te Mo Te Se Al Se Mg Se Al Se Se Al Se Mg Se Al Se Se Al Se Mg Se Al Se Se Al Se Mg Se Al Se Se Al Se Mg Se Al Se Se Al Se Mg Se Al Se Se Al Se Mg Se Al Se Se Al Se Mg Se Al Se Se Al Se Mg Se Al Se Se Al Se Mg Se Al Se Se Al Se Mg Se Al Se Se Al Se Mg Se Al Se Se Al Se Mg Se Al Se Se Al Se Mg Se Al Se", "substrate_atoms": 108, "positions_from_the_learned_potential_A": [[1.77, 1.02, 6.81], [-0.01, 2.05, 8.6], [1.77, 1.02, 10.39], [0.0, 2.05, 13.87], [1.77, 1.02, 15.66], [0.0, 2.05, 17.46], [1.77, 1.02, 20.99], [0.0, 2.05, 22.78], [1.77, 1.02, 24.58], [0.02, 2.05, 28.06], [1.8, 1.04, 29.85], [0.02, 2.05, 31.65], [-0.0, 4.09, 6.81], [-1.78, 5.12, 8.6], [-0.01, 4.09, 10.39], [-1.77, 5.12, 13.87], [0.0, 4.09, 15.66], [-1.77, 5.12, 17.46], [0.0, 4.09, 20.99], [-1.77, 5.12, 22.78], [0.0, 4.09, 24.58], [-1.76, 5.11, 28.05], [0.01, 4.1, 29.86], [-1.77, 5.13, 31.63], [-1.78, 7.17, 6.81], [-3.55, 8.19, 8.6], [-1.78, 7.16, 10.39], [-3.55, 8.19, 13.87], [-1.77, 7.17, 15.66], [-3.55, 8.19, 17.46], [-1.77, 7.17, 20.99], [-3.55, 8.19, 22.78], [-1.77, 7.17, 24.58], [-3.53, 8.2, 28.05], [-1.76, 7.17, 29.84], [-3.52, 8.2, 31.62], [5.31, 1.02, 6.81], [3.54, 2.05, 8.6], [5.31, 1.02, 10.39], [3.55, 2.05, 13.87], [5.32, 1.02, 15.66], [3.55, 2.05, 17.46], [5.32, 1.02, 20.99], [3.55, 2.05, 22.78], [5.32, 1.02, 24.58], [3.57, 2.05, 28.06], [5.34, 1.02, 29.86], [3.58, 2.04, 31.65], [3.54, 4.09, 6.81], [1.77, 5.12, 8.6], [3.54, 4.09, 10.39], [1.77, 5.12, 13.87], [3.55, 4.09, 15.66], [1.77, 5.12, 17.46], [3.55, 4.09, 20.99], [1.77, 5.12, 22.78], [3.55, 4.09, 24.58], [1.79, 5.12, 28.07], [3.56, 4.1, 29.86], [1.78, 5.11, 31.65], [1.77, 7.17, 6.81], [-0.01, 8.19, 8.6], [1.77, 7.16, 10.39], [0.0, 8.19, 13.87], [1.77, 7.17, 15.66], [0.0, 8.19, 17.46], [1.77, 7.17, 20.99], [0.0, 8.19, 22.78], [1.77, 7.17, 24.58], [0.03, 8.19, 28.05], [1.8, 7.16, 29.86], [0.02, 8.17, 31.63], [8.86, 1.02, 6.81], [7.08, 2.05, 8.6], [8.86, 1.02, 10.39], [7.09, 2.05, 13.87], [8.86, 1.02, 15.66], [7.09, 2.05, 17.46], [8.86, 1.02, 20.99], [7.09, 2.05, 22.78], [8.86, 1.02, 24.58], [7.11, 2.05, 28.06], [8.88, 1.03, 29.86], [7.11, 2.05, 31.66], [7.09, 4.09, 6.81], [5.31, 5.12, 8.6], [7.09, 4.09, 10.39], [5.32, 5.12, 13.87], [7.09, 4.09, 15.66], [5.32, 5.12, 17.46], [7.09, 4.09, 20.99], [5.32, 5.12, 22.78], [7.09, 4.09, 24.58], [5.33, 5.12, 28.06], [7.1, 4.1, 29.85], [5.34, 5.14, 31.65], [5.31, 7.17, 6.81], [3.54, 8.19, 8.6], [5.31, 7.16, 10.39], [3.55, 8.19, 13.87], [5.32, 7.17, 15.66], [3.55, 8.19, 17.46], [5.32, 7.17, 20.99], [3.55, 8.19, 22.78], [5.32, 7.17, 24.58], [3.56, 8.2, 28.06], [5.34, 7.18, 29.85], [3.57, 8.19, 31.65], [5.23, 5.97, 57.19], [-3.12, 5.53, 56.19], [-3.13, 5.53, 53.9], [5.23, 5.97, 52.51], [5.99, 3.78, 51.13], [-3.89, 7.73, 48.83], [5.22, 5.97, 47.85], [5.98, 3.78, 44.58], [5.23, 5.97, 43.59], [5.23, 5.97, 41.3], [-3.89, 7.73, 39.91], [-3.13, 5.53, 38.52], [-3.13, 5.52, 36.23], [-3.9, 7.71, 35.25], [1.43, 4.66, 57.19], [3.71, 4.22, 56.19], [3.71, 4.22, 53.9], [1.43, 4.66, 52.51], [2.19, 2.47, 51.13], [2.95, 6.41, 48.83], [1.43, 4.66, 47.85], [2.19, 2.46, 44.58], [1.43, 4.66, 43.59], [1.43, 4.66, 41.3], [2.95, 6.41, 39.91], [3.71, 4.22, 38.5], [3.71, 4.21, 36.21], [2.95, 6.41, 35.22], [4.47, 2.02, 57.19], [6.75, 1.58, 56.19], [6.75, 1.59, 53.9], [4.47, 2.03, 52.51], [-0.09, 9.05, 51.13], [5.98, 3.78, 48.83], [4.46, 2.03, 47.85], [-0.09, 9.04, 44.58], [4.47, 2.03, 43.59], [4.47, 2.02, 41.3], [5.99, 3.78, 39.91], [6.75, 1.59, 38.52], [6.74, 1.58, 36.23], [5.99, 3.77, 35.22], [8.27, 3.34, 57.19], [-0.09, 2.9, 56.19], [-0.09, 2.9, 53.9], [8.27, 3.34, 52.51], [9.03, 1.15, 51.13], [-0.85, 5.1, 48.83], [8.26, 3.34, 47.85], [9.02, 1.15, 44.58], [8.26, 3.34, 43.59], [8.26, 3.34, 41.3], [-0.85, 5.1, 39.91], [-0.09, 2.9, 38.52], [-0.09, 2.89, 36.23], [-0.84, 5.09, 35.24], [0.67, 0.71, 57.19], [2.95, 0.27, 56.19], [2.95, 0.27, 53.9], [0.67, 0.71, 52.51], [-3.89, 7.73, 51.13], [2.19, 2.46, 48.83], [0.67, 0.71, 47.85], [-3.89, 7.73, 44.58], [0.67, 0.71, 43.59], [0.67, 0.71, 41.3], [2.19, 2.46, 39.91], [2.94, 0.27, 38.52], [2.94, 0.26, 36.23], [2.18, 2.46, 35.22], [-1.61, 7.29, 57.19], [0.67, 6.85, 56.19], [0.67, 6.85, 53.9], [-1.61, 7.29, 52.51], [-0.85, 5.1, 51.13], [-0.09, 9.05, 48.83], [-1.61, 7.29, 47.85], [-0.85, 5.1, 44.58], [-1.61, 7.29, 43.59], [-1.61, 7.29, 41.3], [-0.09, 9.04, 39.91], [0.67, 6.85, 38.51], [0.67, 6.85, 36.23], [-0.1, 9.05, 35.24], [2.19, 8.6, 57.19], [4.47, 8.16, 56.19], [4.47, 8.17, 53.9], [2.19, 8.61, 52.51], [2.95, 6.41, 51.13], [9.02, 1.15, 48.83], [2.19, 8.61, 47.85], [2.95, 6.41, 44.58], [2.19, 8.61, 43.59], [2.19, 8.6, 41.3], [9.03, 1.15, 39.91], [4.46, 8.17, 38.52], [4.46, 8.16, 36.23], [9.02, 1.14, 35.23]], "relaxed_positions_A": [[1.77, 1.02, 6.81], [-0.01, 2.05, 8.6], [1.77, 1.02, 10.39], [0.0, 2.05, 13.87], [1.77, 1.02, 15.66], [0.0, 2.05, 17.46], [1.77, 1.02, 20.99], [0.0, 2.05, 22.78], [1.77, 1.02, 24.58], [0.01, 2.05, 28.04], [1.79, 1.04, 29.83], [0.02, 2.05, 31.63], [-0.0, 4.09, 6.81], [-1.78, 5.12, 8.6], [-0.01, 4.09, 10.39], [-1.77, 5.12, 13.87], [0.0, 4.09, 15.66], [-1.77, 5.12, 17.46], [0.0, 4.09, 20.99], [-1.77, 5.12, 22.78], [0.0, 4.09, 24.58], [-1.77, 5.11, 28.04], [0.01, 4.09, 29.84], [-1.78, 5.12, 31.61], [-1.78, 7.17, 6.81], [-3.55, 8.19, 8.6], [-1.78, 7.16, 10.39], [-3.55, 8.19, 13.87], [-1.77, 7.17, 15.66], [-3.55, 8.19, 17.46], [-1.77, 7.17, 20.99], [-3.55, 8.19, 22.78], [-1.77, 7.17, 24.58], [-3.53, 8.2, 28.03], [-1.76, 7.16, 29.82], [-3.52, 8.2, 31.6], [5.31, 1.02, 6.81], [3.54, 2.05, 8.6], [5.31, 1.02, 10.39], [3.55, 2.05, 13.87], [5.32, 1.02, 15.66], [3.55, 2.05, 17.46], [5.32, 1.02, 20.99], [3.55, 2.05, 22.78], [5.32, 1.02, 24.58], [3.57, 2.05, 28.04], [5.34, 1.01, 29.83], [3.58, 2.04, 31.63], [3.54, 4.09, 6.81], [1.77, 5.12, 8.6], [3.54, 4.09, 10.39], [1.77, 5.12, 13.87], [3.55, 4.09, 15.66], [1.77, 5.12, 17.46], [3.55, 4.09, 20.99], [1.77, 5.12, 22.78], [3.55, 4.09, 24.58], [1.79, 5.11, 28.05], [3.56, 4.09, 29.84], [1.78, 5.11, 31.63], [1.77, 7.17, 6.81], [-0.01, 8.19, 8.6], [1.77, 7.16, 10.39], [0.0, 8.19, 13.87], [1.77, 7.17, 15.66], [0.0, 8.19, 17.46], [1.77, 7.17, 20.99], [0.0, 8.19, 22.78], [1.77, 7.17, 24.58], [0.02, 8.18, 28.04], [1.8, 7.16, 29.84], [0.02, 8.17, 31.61], [8.86, 1.02, 6.81], [7.08, 2.05, 8.6], [8.86, 1.02, 10.39], [7.09, 2.05, 13.87], [8.86, 1.02, 15.66], [7.09, 2.05, 17.46], [8.86, 1.02, 20.99], [7.09, 2.05, 22.78], [8.86, 1.02, 24.58], [7.11, 2.04, 28.04], [8.88, 1.03, 29.84], [7.1, 2.04, 31.63], [7.09, 4.09, 6.81], [5.31, 5.12, 8.6], [7.09, 4.09, 10.39], [5.32, 5.12, 13.87], [7.09, 4.09, 15.66], [5.32, 5.12, 17.46], [7.09, 4.09, 20.99], [5.32, 5.12, 22.78], [7.09, 4.09, 24.58], [5.33, 5.12, 28.04], [7.09, 4.09, 29.83], [5.33, 5.13, 31.63], [5.31, 7.17, 6.81], [3.54, 8.19, 8.6], [5.31, 7.16, 10.39], [3.55, 8.19, 13.87], [5.32, 7.17, 15.66], [3.55, 8.19, 17.46], [5.32, 7.17, 20.99], [3.55, 8.19, 22.78], [5.32, 7.17, 24.58], [3.56, 8.19, 28.04], [5.33, 7.18, 29.83], [3.57, 8.19, 31.63], [5.23, 5.97, 57.23], [-3.12, 5.53, 56.24], [-3.13, 5.53, 53.94], [5.23, 5.97, 52.55], [5.99, 3.78, 51.17], [-3.89, 7.72, 48.87], [5.22, 5.97, 47.89], [5.98, 3.78, 44.62], [5.23, 5.97, 43.63], [5.23, 5.97, 41.34], [-3.89, 7.72, 39.95], [-3.13, 5.53, 38.57], [-3.13, 5.52, 36.28], [-3.9, 7.71, 35.31], [1.43, 4.65, 57.23], [3.71, 4.21, 56.24], [3.71, 4.21, 53.94], [1.43, 4.65, 52.55], [2.19, 2.46, 51.17], [2.95, 6.41, 48.87], [1.43, 4.65, 47.89], [2.18, 2.46, 44.62], [1.43, 4.65, 43.63], [1.43, 4.65, 41.34], [2.95, 6.41, 39.95], [3.71, 4.21, 38.55], [3.71, 4.21, 36.26], [2.95, 6.41, 35.27], [4.47, 2.02, 57.23], [6.75, 1.58, 56.24], [6.75, 1.58, 53.94], [4.47, 2.02, 52.55], [-0.09, 9.04, 51.17], [5.98, 3.78, 48.87], [4.46, 2.02, 47.89], [-0.09, 9.04, 44.62], [4.47, 2.02, 43.63], [4.47, 2.02, 41.34], [5.99, 3.78, 39.95], [6.75, 1.58, 38.57], [6.75, 1.58, 36.27], [5.99, 3.77, 35.27], [8.27, 3.33, 57.23], [-0.09, 2.9, 56.24], [-0.09, 2.9, 53.94], [8.26, 3.34, 52.55], [9.03, 1.14, 51.17], [-0.85, 5.09, 48.87], [8.26, 3.34, 47.89], [9.02, 1.14, 44.62], [8.26, 3.34, 43.63], [8.26, 3.34, 41.34], [-0.85, 5.09, 39.95], [-0.09, 2.89, 38.56], [-0.09, 2.89, 36.27], [-0.84, 5.09, 35.29], [0.67, 0.7, 57.23], [2.95, 0.26, 56.24], [2.95, 0.26, 53.94], [0.67, 0.7, 52.55], [-3.89, 7.72, 51.17], [2.19, 2.46, 48.87], [0.67, 0.71, 47.89], [-3.89, 7.72, 44.62], [0.67, 0.7, 43.63], [0.67, 0.7, 41.34], [2.19, 2.46, 39.95], [2.94, 0.27, 38.57], [2.94, 0.27, 36.27], [2.17, 2.46, 35.27], [-1.61, 7.28, 57.23], [0.67, 6.84, 56.24], [0.67, 6.85, 53.94], [-1.61, 7.28, 52.55], [-0.85, 5.09, 51.17], [-0.09, 9.04, 48.87], [-1.61, 7.29, 47.89], [-0.85, 5.09, 44.62], [-1.61, 7.29, 43.63], [-1.61, 7.28, 41.34], [-0.09, 9.04, 39.95], [0.67, 6.85, 38.56], [0.67, 6.85, 36.27], [-0.1, 9.05, 35.29], [2.19, 8.6, 57.23], [4.47, 8.16, 56.24], [4.47, 8.16, 53.94], [2.19, 8.6, 52.55], [2.95, 6.41, 51.17], [9.02, 1.14, 48.87], [2.19, 8.6, 47.89], [2.94, 6.41, 44.62], [2.19, 8.6, 43.63], [2.19, 8.6, 41.34], [9.02, 1.14, 39.95], [4.46, 8.16, 38.57], [4.46, 8.16, 36.27], [9.02, 1.14, 35.27]], "largest_force_eV_per_A": 0.02}, "run_times": ["structure search with the learned potential PET-MAD and D3 (206 atoms): 250 s on 16 vCPUs (AMD EPYC).", "r²SCAN+rVV10 potentials and edges of a bulk crystal in our DFT code, 2 runs (6 to 7 atoms): 4 to 10 s each on 16 vCPUs (AMD EPYC).", "HSE06 band edges of a bulk crystal in our DFT code, 2 runs (6 to 7 atoms): 10 to 31 s each on 16 vCPUs (AMD EPYC, Intel Xeon).", "r²SCAN+rVV10 relaxation of a slab in our DFT code, 3 runs (98 to 206 atoms): 77 to 668 s each on 16 vCPUs (AMD EPYC).", "r²SCAN+rVV10 single point of a slab in our DFT code, 3 runs (98 to 206 atoms): 53 to 367 s each on 16 vCPUs (AMD EPYC, Intel Xeon)."]}